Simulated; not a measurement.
{"title": "Diffusion of Rh through ZrC, as an interstitial", "series": ["Guests in ZrC, between the sites", "Rh in conducting carbides, between the sites"], "method": "Plane-wave PAW DFT in our DFT code, in a neutral periodic cell of the ideal crystal, of fixed size, at 0 K, with no zero-point energy or spin–orbit coupling. The learned potential PET-OMat-S 1.0 proposed starting structures, and gives none of the values. r²SCAN relaxed them with quicker settings: a 2×2×2 k-mesh, a smearing of 0.2 eV, coarser grids, larger cores for a host's late metals, and plane waves that fade out around 390 eV. r²SCAN's energies are single points at those structures, on a 5×5×5 mesh (interpolated from a coarser one) with that cutoff at 450 eV and a search for lower electronic and magnetic states, and are extrapolated from a smearing of 0.1 eV to none. PBEsol, RPBE and optB86b-vdW gave single points on the coarse mesh, with spin only where r²SCAN has moments and with those structures stretched to each one's own lattice, and take r²SCAN's correction for the mesh.", "search": "The potential found 12 forms and tried 65 paths between them. r²SCAN then made 13 relaxations, screened the saddles that could matter by single points, and made 3 climbing-image elastic bands, from bent starts. No saddle's vibrations were calculated. The search lets the guest push out a host atom that stays near, but adds no other defect to the ideal crystal. This is diffusion through the perfect lattice, while in a real film grain boundaries are often much faster.", "definitions": "The migration barrier is the highest saddle of the lowest path found on which the guest can travel without end, over the defect's lowest form. The highest saddle over the guest's own element is the solution energy plus the barrier. The guest comes from face-centred cubic Rh. The host's formation energy takes its carbon from diamond. A relaxation volume is by how much the defect would swell a free crystal, and directions are on the conventional cell's three axes.", "known_errors": "Interstitials' barriers in compounds haven't been checked against measurements. In tests, a final mesh 1.6 times as dense moved 9 barriers by 0.01 eV on average (0.4% of their size, and 0.03 eV at most), and 21 vacancies' formation energies by 0.03 eV on average (1.4% of their size, and 0.13 eV at most). Cells of twice the size moved 14 barriers by 0.09 eV on average (3.0% of their size, and 0.39 eV at most), and 12 vacancies' formation energies by 0.07 eV on average (2.3% of their size, and 0.29 eV at most). VASP in our DFT code's place moved 7 barriers by 0.01 eV on average (0.3% of their size, and 0.02 eV at most), and 4 vacancies' formation energies by 0.01 eV on average (0.3% of their size, and 0.02 eV at most). The search can miss a lower path or form. Of 53 routes that a test searched again, twice as hard and with other potentials, 4 ended with a saddle or a resting form over 0.1 eV lower, and 2 with one that much higher, by up to 23% of the barrier. ", "host": {"name": "ZrC", "structure": "rock salt", "space_group": "Fm-3m (225)", "r²SCAN lattice constants, Å": [4.712, 4.712, 4.712], "r²SCAN bulk modulus, GPa": 230, "supercell": "128 sites, at least 13.33 Å from their images", "formation energy, eV per atom": {"r²SCAN": -1.06, "PBEsol": -0.93, "RPBE": -0.92, "optB86b-vdW": -0.99}, "r²SCAN mean Bader charges, e": {"Zr": 2.0, "C": -2.0}, "r²SCAN chemical potentials, in eV from the pure elements'": {"Zr-rich (where C vacancies cost nothing)": {"Zr": -0.98, "C": -1.14}, "C-rich": {"Zr": -2.13, "C": 0.0}}}, "values": {"migration barrier, eV": {"r²SCAN": 1.4, "PBEsol": 1.6, "RPBE": 1.46, "optB86b-vdW": 1.45}, "solution energy, eV": {"r²SCAN": 6.33, "PBEsol": 6.25, "RPBE": 6.08, "optB86b-vdW": 6.37}, "highest saddle over the guest's own element, eV": {"r²SCAN": 7.73, "PBEsol": 7.85, "RPBE": 7.54, "optB86b-vdW": 7.82}, "directions": "That barrier is for travel in all three dimensions.", "with the guest never resting on a host atom's site": {"lowest such form over the lowest of all, eV": {"r²SCAN": 0.82, "PBEsol": 1.08, "RPBE": 0.94, "optB86b-vdW": 0.95}, "migration barrier from that form, eV": {"r²SCAN": 0.58, "PBEsol": 0.53, "RPBE": 0.52, "optB86b-vdW": 0.5}}, "agreement": "r²SCAN, PBEsol, RPBE and optB86b-vdW put the migration barrier from 1.40 to 1.60 eV, a spread of 14% of r²SCAN's value."}, "rates": {"about": "Each is log₁₀ of a rate in s⁻¹, as ν exp(−E/kT) with that functional's energy. ν is 3.3 THz, the frequency in a sine-shaped well of the limiting hop's r²SCAN height, length and mass. That leaves out the entropy and the number of equivalent hops, which can add two or more decades, and an error of 0.1 eV is 0.75 decades at 400 °C.", "one interstitial's passages over the highest saddle": {"100 °C": {"r²SCAN": -6.4, "PBEsol": -9.1, "RPBE": -7.2, "optB86b-vdW": -7.0}, "400 °C": {"r²SCAN": 2.0, "PBEsol": 0.5, "RPBE": 1.6, "optB86b-vdW": 1.7}, "800 °C": {"r²SCAN": 5.9, "PBEsol": 5.0, "RPBE": 5.7, "optB86b-vdW": 5.7}}}, "the lowest form, in r²SCAN": {"form": "The guest is on a site of C, 0.14 Å from its centre. An atom of C (2.1 Å from the guest) lies off the sites, 1.51 Å from an atom of C.", "guest's nearest atoms' distances, Å": {"C": [2.1], "Zr": [2.54, 2.54, 2.55, 2.55, 2.59, 2.63]}, "guest's Bader charge, e": -1.11, "guest's Bader volume, Å³": 18.6, "guest's moment, μB": 0.0, "relaxation volume, Å³": 20.6, "atoms around the guest (x y z from it, Å)": "C 1.05 1.48 1.05; Zr -2.54 -0.14 0.01; Zr 0.01 -0.14 -2.54; Zr 0.05 -0.23 2.54; Zr 2.54 -0.23 0.05; Zr -0.25 2.56 -0.25; Zr 0.02 -2.63 0.02; C 0.19 2.13 2.11; C 2.11 2.13 0.18; C -2.44 2.26 -0.01; C -0.01 2.26 -2.44; C -2.35 -0.13 -2.35; C -2.35 -0.14 2.37; C 2.37 -0.14 -2.35; C -2.36 -2.50 0.02; C 0.02 -2.50 -2.36; C 0.02 -2.52 2.38; C 2.39 -2.52 0.02; C 2.46 -0.21 2.46"}, "the highest saddle, in r²SCAN": {"on a hop in which": "the guest moves 1.61 Å", "guest's nearest atoms' distances, Å": {"C": [1.95, 1.98], "Zr": [2.14, 2.34]}, "guest's Bader charge, e": -0.35, "guest's Bader volume, Å³": 14.4, "guest's moment, μB": 0.0, "relaxation volume, Å³": 23.5, "atoms around the guest (x y z from it, Å)": "C -1.07 -1.63 0.00; C 1.65 1.09 0.00; Zr -1.49 1.55 0.00; Zr 1.69 -1.62 0.00; C -1.03 1.07 2.32; C -1.03 1.07 -2.32; Zr -0.98 -1.37 2.33; Zr -0.98 -1.37 -2.33; Zr 1.41 1.02 -2.32; Zr 1.41 1.02 2.32; C 1.44 -1.39 2.35; C 1.44 -1.40 -2.36"}, "path": {"about": "Energies here are r²SCAN's with the quicker settings, over form A, which is the lowest with the final ones. These hops can be repeated without end, and each round advances the guest by 1.67 Å along [0 1 -1] on average.", "forms": {"A": {"energy, eV": 0.0, "form": "The guest is on a site of C, 0.14 Å from its centre. An atom of C (2.1 Å from the guest) lies off the sites, 1.51 Å from an atom of C."}, "B": {"energy, eV": 0.79, "form": "The guest lies off the sites, 1.39 Å from the nearest. Empty or shared site: Zr (1.4 Å from the guest). An atom of Zr (2.2 Å from the guest) lies off the sites, 2.14 Å from an atom of C."}, "C": {"energy, eV": 0.82, "form": "The guest lies off the sites, 1.48 Å from the nearest."}}, "hops": [{"from": "B", "to": "C", "in which": "the guest moves 0.69 Å", "top, eV": 0.87}, {"from": "C", "to": "B", "in which": "the guest moves 0.69 Å", "top, eV": 0.87}, {"from": "B", "to": "B", "in which": "the guest moves 1.61 Å", "top, eV": 1.36}]}, "run_times": ["r²SCAN relaxation of the perfect supercell, in our DFT code (128 atoms): 56 s on 16 vCPUs (AMD EPYC).", "r²SCAN single points at the full cutoff, on the fine mesh with a search for lower electronic states, and on the coarse mesh, in our DFT code (128 atoms): 455 s on 16 vCPUs (AMD EPYC).", "single points in PBEsol, RPBE, optB86b-vdW, in our DFT code (128 atoms): 121 s on 8 vCPUs (AMD EPYC).", "relaxations of a reference crystal or molecule in each functional, in our DFT code, 8 runs (1 to 8 atoms): 5 to 15 s each on 8 vCPUs (AMD EPYC).", "a search for forms and paths with the learned potential PET-OMat-S 1.0, which only proposes structures (129 atoms): 634 s on 8 vCPUs (Intel Xeon).", "a stretch of the search for the lowest path, which is many r²SCAN relaxations and elastic bands, in our DFT code (129 atoms): 140 s on one H100.", "r²SCAN single points at the full cutoff, on the fine mesh with a search for lower electronic states, and on the coarse mesh, in our DFT code, 3 runs (129 atoms): 28 to 38 s each on one H100.", "single points in PBEsol, RPBE, optB86b-vdW, in our DFT code (129 atoms): 25 s on one H100."]}